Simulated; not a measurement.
{"property": "local vibrational modes of a defect", "host": "hafnon, HfSiO₄", "formula": "HfSiO4", "defect": "an interstitial H", "symbol": "H_i", "charge": "-1", "space_group_of_the_host": "I4_1/amd", "series": ["Local modes of an interstitial atom in hafnon, HfSiO₄", "Local modes of H_i in hafnon, HfSiO₄, by charge", "Local modes of H_i(-1) across hosts"], "method": "Every value is calculated by DFT, and not measured, in the plane-wave PAW program VASP 6.6.1, and is in the meta-GGA r²SCAN unless it's under another method's name. The cell has 96 sites, on the lattice of r²SCAN in our DFT code, with one mean-value k-point, a cutoff of 500 eV and the PAW files H_GW, Hf_sv_GW, O_GW_new and Si. Its charge has a uniform background, and its forces no correction for that. Each run began with a rough one in PBEsol, from neutral atoms, whose mismatch in charge can set off a BRMIX warning there. The form and spin that it starts from were the lowest at this charge in HSE06, in a search of many sites, shapes and spins in our DFT code, on an earlier build, in which this charge is stable for some Fermi levels. That leaves out states whose carrier spreads into the host's bands. Such a search misses a lower form in about 4% of cases. r²SCAN relaxed that start, and moved the light atom (H#1) by ±0.02 Å along three axes. The other force constants began as the perfect supercell's in r²SCAN, with guessed springs for new bonds. Those that a local mode needs were then calculated, by further moves along it, until at least 95% of it lay along calculated moves. That analysis is by our own code. To compare methods, the screened hybrid HSE06 and the GGAs PBEsol and RPBE were each set to relax the defect in that cell, and to move it there along the highest of those modes, up to three (only the highest of a degenerate set), allowing for a small change in their shape. All keep that one lattice. Each method's own would change its values. A stretch's anharmonic levels solve Schrödinger's equation on r²SCAN's curve along that mode alone. That leaves out its coupling to bends, rotation and the neighbours' own motion, which matters most for H between two atoms or in a strong hydrogen bond. There is no dispersion term, spin–orbit coupling, temperature or zero-point expansion of the lattice.", "lab_check": "For modes of H, r²SCAN passed a check against 43 measured lines, mostly stretches, in Si, Ge, III–V and II–VI compounds and oxides. Taking the anharmonic fundamental where one is given, it was 3.3% off on average and 12% at worst, and its changes between defects in one host were 15% off, with the right sign in all 61 that were over 3%. Ten of those stretches have only a harmonic value, which was 5% too high on average. With the same anharmonic shifts, HSE06 was about 4% off (mostly too high), PBEsol 6% (mostly too low) and RPBE 3%. Over both H and heavier atoms, 45 isotope shifts were 4.6% off. Most of the measured lines were read in abstracts, reviews and tables, and no mode in a gap of the host's bands was among them.", "known_error": "In 95 defects in oxides, nitrides and other crystals with wide gaps, a cell of about twice this size changed local modes by 0.5% on average and 2.6% at most, but for one that relaxed otherwise. A 2×2×2 k-mesh changed those of about 120 defects by 0.2% on average and 3% at most. Harder PAW files at 950 eV changed 115 defects' modes by 0.5% on average and 7% at most. Moving every atom changed three defects' by at most 0.2%. A mode near a band's edge can count as local in one cell and not in another, and one can be missed if it's weakly localised, above all in a gap, or if it lies mostly on a displaced neighbour. Under 1,000 cm⁻¹ HSE06's values, which come from its forces, are now and then rough. ", "definitions": "A local mode here lies outside the perfect crystal's phonon bands (over 1% above their top, or in a gap and 2.5% clear of them), and has at least 30% of its kinetic energy on the light atoms and their neighbours. The defect's other atoms may have modes of their own, which are given apart, and only where they were calculated and lie over 2% above the bands. The point group is that of the atoms within about 3 Å of the defect, to 0.05 Å. Modes that it makes degenerate are given as one, at their mean, since the cell's shape and its k-points can split them, and can lower the point group too. Wavenumbers are harmonic unless they're called anharmonic, and are for each element's commonest isotope. Whether a mode shows in infrared absorption or Raman scattering isn't calculated. A light atom's force constants and own wavenumbers are with every other atom held, along its three principal axes, and aren't lines of a spectrum. Its quartiles are those of the wavenumbers among which its kinetic energy along that axis is shared once all atoms move. Inside the host's bands these are rough, since they rest mostly on the perfect crystal's force constants, and are no sharp lines. A small v is a vacancy.", "structure_in_r²SCAN": {"shape": "One H lies between the sites, with 2 Si at 1.60 Å.", "point_group": "C2h", "atoms_Å": {"H#1": "0.000 0.000 0.000", "Si#2": "0.002 1.449 0.687", "Si#3": "0.002 -1.448 -0.687"}, "largest_force_left_eV/Å": 0.008}, "electrons_in_r²SCAN": {"net_spin_μB": 0, "least_gap_within_one_spin_at_the_k_point_eV": 4.4, "energies_of_other_net_spins_above_it_unrelaxed_eV": {"2 μB": 4.82}}, "top_of_the_host's_phonon_bands_in_r²SCAN": "1117 cm⁻¹, from the force constants of a perfect cell of 180 sites. Those lack the long-range field of the longest longitudinal optical waves, which may lie higher, or in a gap. Without that field a gap among the optical bands can also close, and a mode in it then isn't listed.", "local_modes": [{"r²SCAN_wavenumber_cm⁻¹": 2201, "degeneracy": 1, "lies": "97% above the host's phonon bands", "shares_of_its_kinetic_energy": {"H#1": 0.97}, "moves_for_a_longest_of_1": {"H#1": "0.00 0.87 0.50"}, "changes_of_bonds_with_those_moves": {"H#1–Si#3": 1.0, "H#1–Si#2": -1.0}, "direction_of_H#1's_move": "60° from the c axis", "isotopes_in_r²SCAN": [{"change": "D in place of H at H#1", "wavenumber_cm⁻¹": 1579, "shift_cm⁻¹": -622.2, "ratio_of_H's_to_D's": 1.394}], "anharmonic_in_r²SCAN": {"fundamental_cm⁻¹": "not given, as the stretch pulls on the neighbours too hard for one coordinate to describe it, which makes its harmonic value rough too", "change_in_Si#3–H#1_in_Å_and_energy_in_eV": ["-0.310 1.035", "-0.155 0.230", "0.000 0.000", "0.155 0.230", "0.310 1.035"]}, "by_method_cm⁻¹": {"r²SCAN": 2201, "HSE06": 2207, "PBEsol": 2182, "RPBE": 2189}, "methods'_range_as_%_of_their_mean": 1.1}, {"r²SCAN_wavenumber_cm⁻¹": 1458, "degeneracy": 1, "lies": "31% above the host's phonon bands", "motion": "H#1 moves across its bonds to Si#3 and Si#2: a bend, or wag.", "shares_of_its_kinetic_energy": {"H#1": 0.95}, "moves_for_a_longest_of_1": {"H#1": "0.00 -0.50 0.87"}, "direction_of_H#1's_move": "30° from the c axis", "isotopes_in_r²SCAN": [{"change": "D in place of H at H#1", "no_value": "It then mixes with other modes, or no longer counts as local."}], "by_method_cm⁻¹": {"r²SCAN": 1458, "HSE06": 1450, "PBEsol": 1365, "RPBE": 1411}, "methods'_range_as_%_of_their_mean": 6.6}], "light_atoms_in_r²SCAN": [{"atom": "H#1", "neighbours_Å": {"Si#3": 1.603, "Si#2": 1.603}, "angle_between_them_°": 180, "principal_axes": [{"axis": "0.00 0.87 0.50", "force_constant_eV/Å²": 17.5, "own_wavenumber_cm⁻¹": 2175, "quartiles_cm⁻¹": [2200, 2200, 2200]}, {"axis": "0.00 0.50 -0.87", "force_constant_eV/Å²": 7.57, "own_wavenumber_cm⁻¹": 1429, "quartiles_cm⁻¹": [1460, 1460, 1460]}, {"axis": "1.00 0.00 0.00", "force_constant_eV/Å²": 3.47, "own_wavenumber_cm⁻¹": 967, "quartiles_cm⁻¹": [1010, 1040, 1040]}], "harmonic_zero_point_energy_saved_by_D_meV": 82}], "bonds_by_method_Å": {"mean from H#1 to Si#3 and Si#2": {"r²SCAN": 1.603, "HSE06": 1.603, "PBEsol": 1.611, "RPBE": 1.604}}, "host_crystal": {"primitive_cell_Å": ["3.2906 3.2906 2.9854", "-3.2906 -3.2906 2.9854", "3.2906 -3.2906 -2.9854"], "supercell_matrices": {"96 sites": [[-2, 0, 0], [0, 0, -2], [-2, -2, -2]]}}, "run_times": ["r²SCAN relaxation, force constants and local modes, in VASP, in the small cell (97 atoms): 2,649 s on 16 vCPUs (AMD EPYC).", "HSE06 relaxation and displacements, in VASP, in the small cell (97 atoms): 2,351 s on 32 vCPUs (AMD EPYC).", "PBEsol relaxation and displacements, in VASP, in the small cell (97 atoms): 388 s on 16 vCPUs (Intel Xeon).", "RPBE relaxation and displacements, in VASP, in the small cell (97 atoms): 663 s on 16 vCPUs (AMD EPYC).", "r²SCAN single point at another spin, in VASP, in the small cell (97 atoms): 438 s on 16 vCPUs (Intel Xeon)."]}